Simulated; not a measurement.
{"formula": "Sc6Mg5Ge", "space_group": "Cmmm", "property": "plasma frequency and Fermi velocity", "method": {"name": "r²SCAN", "program": "The DFT code and BoltzTraP2 26.3.1", "known_error": "In our tests on 28 metals, its plasma frequencies missed the measured ones by 13% in the median and were mostly too high, most of all in the magnets Fe and FeSn, at 1.7 and 2.6 times the measured."}, "notes": ["BoltzTraP2 interpolated the bands from 5981 irreducible k-points. The sums over the Fermi surface are at 300 K, without spin–orbit coupling, averaged over magnetic domains. The plasma frequency is Drude's, unscreened. All electrons are taken to have one mean free path λ, which isn't calculated. Correlations that make electrons heavier are left out.", "These are the figures of the magnetic order that is given, and can change much with that order."], "caution": "The crystal's structure or ground state is in some doubt; see the notes after the results.", "values": {"plasma_frequency_eV": 2.12, "rms_fermi_velocity_1e5_m_per_s": 2.2, "resistivity_times_mean_free_path_1e-16_ohm_m2": 26.3, "lowest_plasma_frequency_eV": 1.84, "highest_plasma_frequency_eV": 2.47, "resistivity_times_mean_free_path_along_best_axis_1e-16_ohm_m2": 20.1, "resistivity_times_mean_free_path_along_worst_axis_1e-16_ohm_m2": 34.3}, "structure": {"cell": {"a": 5.027, "b": 15.135, "c": 6.979}, "sites": [["Sc", "4k", 0, 0, 0.2635], ["Sc", "8n", 0, 0.3422, 0.258], ["Mg", "2b", 0.5, 0, 0], ["Mg", "4i", 0, 0.1693, 0], ["Mg", "4j", 0, 0.1767, 0.5], ["Ge", "2c", 0.5, 0, 0.5]], "relaxed_in": "r²SCAN", "starting_structure": "a guess, made by putting other elements into a known structure and scaling its cell"}, "ground_state": {"method": "r²SCAN", "program": "dft", "energy_above_hull_meV_per_atom": 62, "magnetic_order": "antiferromagnetic", "kind_of_order_is_decided_in_this_method": false}, "notes_on_the_results": {"notes": ["The plasma frequency is 2.47 eV along a, 1.99 along b and 1.84 along c, with a root mean square of 2.12. On their own k-mesh, these sums have 0.79 states per eV and atom at the Fermi level.", "The resistivity times λ is 20.1 × 10⁻¹⁶ Ω m² along a, 28.2 along b and 34.3 along c, with a harmonic mean of 26.3.", "The remaining notes are on the crystal's structure and ground state.", "The magnetic order is undecided, since the lowest states are too close to rank with confidence. Only some starts reach its moments, and DFT often gives such a metal moments that the real one lacks, so this one's may not be real.", "In its magnetic order, a distortion strains the crystal by up to 0.6%, which is averaged out in the structure that is given."]}, "run_times": {"this_property": ["r²SCAN single point with band energies, 24 runs (24 atoms, 192 k-points, spin-polarised): from 2.1 min (bands at 48 k-points) to 5.3 min (bands at 598 k-points) on 16 vCPUs (AMD EPYC), summing to 1.8 h.", "BoltzTraP2, band interpolation and Boltzmann transport, 5 runs (24 atoms): from 4 s (24 bands, 48 irreducible k-points) to 28 s (26 bands, 2,233 irreducible k-points) on 4 vCPUs (AMD EPYC), summing to 49 s.", "BoltzTraP2, band interpolation and Boltzmann transport (24 atoms, 26 bands, 5,981 irreducible k-points): 2.2 min on 32 vCPUs (AMD EPYC).", "Together these used 30 vCPU-hours."]}}